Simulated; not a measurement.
{"series": "Cl at the grain boundaries of Mo (bcc)", "what_changes": "the boundary", "about": "These values are gathered from the members' own records, and the series may have further members that aren't given here. A pair of members is compared in the methods that have both. The methods disagree on it if two put it in opposite orders, each by more than any stated margin, and it's otherwise too close to tell if one is within that margin. Signs are counted likewise. A percentage is null where the mean size is within the margin. Agreement between methods doesn't show that they're right.", "quantities": [{"quantity": "segregation energy, in eV: the guest's lowest form at the boundary less its lowest in the bulk, so negative where it's bound", "methods_and_checks": ["r²SCAN relaxations, from a learned potential's search, with the other methods as single points on those structures, scaled to their own lattices. They're at 0 K, with one guest in a small periodic cell. In our tests on 14 cases in metals, twice the area moved the lowest segregation energy by 0.04 eV on average (6% of the mean size, and at most 0.20 eV), and the change in the work of separation by 0.05 eV on average (5% of the mean size, and at most 0.39 eV). Harder searches on other potentials found a form over 0.05 eV lower, in the bulk or at the boundary, in none of 40 random cases, and on the faces in 1 of 40. This sort missed its lab check, of segregation energies in metals. Differences between guests' enthalpies in one metal were off by 0.43 eV, or 139% of their measured size. The median of three of our higher-energy boundaries stood for a polycrystal. Ours is the lowest site's energy at 0 K, while a measurement is made hot, and averages over many sites."], "members": [{"member": "Σ3 (112)[1-10] symmetric tilt boundary", "r²SCAN": -0.63, "PBEsol": -0.5, "RPBE": -0.55}, {"member": "Σ3 (110) twist boundary", "r²SCAN": -0.61, "PBEsol": -0.51, "RPBE": -0.53}, {"member": "Σ5 (310)[001] symmetric tilt boundary", "r²SCAN": -1.8, "PBEsol": -1.56, "RPBE": -1.55}, {"member": "Σ13 (431)[-111] symmetric tilt boundary", "r²SCAN": -1.75, "PBEsol": -1.5, "RPBE": -1.4}, {"member": "Σ11 (332)[1-10] symmetric tilt boundary", "r²SCAN": -1.83, "PBEsol": -1.56, "RPBE": -1.46}, {"member": "Σ13 (510)[001] symmetric tilt boundary", "r²SCAN": -2.56, "PBEsol": -2.24, "RPBE": -2.27}, {"member": "Σ7 (321)[-111] symmetric tilt boundary", "r²SCAN": -2.21, "PBEsol": -1.96, "RPBE": -1.86}, {"member": "Σ3 (111)[1-10] symmetric tilt boundary", "r²SCAN": -1.93, "PBEsol": -1.72, "RPBE": -1.62}, {"member": "Σ11 (113)[1-10] symmetric tilt boundary", "r²SCAN": -2.59, "PBEsol": -2.28, "RPBE": -2.2}, {"member": "Σ17 (530)[001] symmetric tilt boundary", "r²SCAN": -2.05, "PBEsol": -1.7, "RPBE": -1.77}, {"member": "Σ9 (114)[1-10] symmetric tilt boundary", "r²SCAN": -2.6, "PBEsol": -2.32, "RPBE": -2.23}, {"member": "Σ19 (116)[1-10] symmetric tilt boundary", "r²SCAN": -3.2, "PBEsol": -2.92, "RPBE": -2.79}, {"member": "Σ5 (210)[001] symmetric tilt boundary", "r²SCAN": -2.71, "PBEsol": -2.35, "RPBE": -2.34}, {"member": "Σ9 (221)[1-10] symmetric tilt boundary", "note": "In RPBE, at the boundary, there's no value. Another form or spin state lies over 0.05 eV below r²SCAN's lowest there, in that method.", "r²SCAN": -2.37, "PBEsol": -2.07}, {"member": "Σ5 (001) twist boundary", "r²SCAN": -2.18, "PBEsol": -1.89, "RPBE": -1.79}], "agreement": {"margin": 0.05, "all methods": {"on_each_member's_sign": {"agree": 15, "disagree": 0}, "on_each_pair's_order": {"agree": 95, "disagree": 0, "too_close_to_tell": 10}}, "PBEsol against r²SCAN": {"on_each_member's_sign": {"agree": 15, "disagree": 0}, "on_each_pair's_order": {"agree": 96, "disagree": 0, "too_close_to_tell": 9}, "mean_difference": 0.263, "mean_absolute_difference_as_percent_of_the_mean_size": 12.7, "mean_absolute_difference_in_changes_between_members_as_percent_of_their_mean_size": 10.2}, "RPBE against r²SCAN": {"on_each_member's_sign": {"agree": 14, "disagree": 0}, "on_each_pair's_order": {"agree": 83, "disagree": 0, "too_close_to_tell": 8}, "mean_difference": 0.306, "mean_absolute_difference_as_percent_of_the_mean_size": 15.0, "mean_absolute_difference_in_changes_between_members_as_percent_of_their_mean_size": 13.7}}}, {"quantity": "change in the ideal work of separation, in eV for each guest, when the boundary is parted into two free faces, with the guest in its lowest form on or just under either face", "methods_and_checks": ["r²SCAN relaxations, from a learned potential's search, with the other methods as single points on those structures, scaled to their own lattices. They're at 0 K, with one guest in a small periodic cell. In our tests on 14 cases in metals, twice the area moved the lowest segregation energy by 0.04 eV on average (6% of the mean size, and at most 0.20 eV), and the change in the work of separation by 0.05 eV on average (5% of the mean size, and at most 0.39 eV). Harder searches on other potentials found a form over 0.05 eV lower, in the bulk or at the boundary, in none of 40 random cases, and on the faces in 1 of 40. This sort passed its lab check, of the sign of a guest's effect on cohesion in metals. Most of those measurements are loose, and the size of the change is unchecked."], "members": [{"member": "Σ3 (112)[1-10] symmetric tilt boundary", "r²SCAN": -6.02, "PBEsol": -5.46, "RPBE": -5.77}, {"member": "Σ3 (110) twist boundary", "r²SCAN": -5.67, "PBEsol": -5.2, "RPBE": -5.39}, {"member": "Σ5 (310)[001] symmetric tilt boundary", "r²SCAN": -4.77, "PBEsol": -4.33, "RPBE": -4.72}, {"member": "Σ13 (431)[-111] symmetric tilt boundary", "r²SCAN": -4.94, "PBEsol": -4.49, "RPBE": -4.96}, {"member": "Σ11 (332)[1-10] symmetric tilt boundary", "r²SCAN": -4.77, "PBEsol": -4.35, "RPBE": -4.75}, {"member": "Σ13 (510)[001] symmetric tilt boundary", "r²SCAN": -4.04, "PBEsol": -3.67, "RPBE": -4.03}, {"member": "Σ7 (321)[-111] symmetric tilt boundary", "r²SCAN": -4.46, "PBEsol": -4.02, "RPBE": -4.49}, {"member": "Σ3 (111)[1-10] symmetric tilt boundary", "r²SCAN": -4.4, "PBEsol": -3.91, "RPBE": -4.33}, {"member": "Σ11 (113)[1-10] symmetric tilt boundary", "r²SCAN": -4.1, "PBEsol": -3.72, "RPBE": -4.14}, {"member": "Σ17 (530)[001] symmetric tilt boundary", "r²SCAN": -4.45, "PBEsol": -4.13, "RPBE": -4.44}, {"member": "Σ9 (114)[1-10] symmetric tilt boundary", "r²SCAN": -4.02, "PBEsol": -3.58, "RPBE": -4.05}, {"member": "Σ19 (116)[1-10] symmetric tilt boundary", "r²SCAN": -3.35, "PBEsol": -2.87, "RPBE": -3.42}, {"member": "Σ5 (210)[001] symmetric tilt boundary", "r²SCAN": -4.12, "PBEsol": -3.81, "RPBE": -4.1}, {"member": "Σ9 (221)[1-10] symmetric tilt boundary", "note": "In RPBE, at the boundary, there's no value. Another form or spin state lies over 0.05 eV below r²SCAN's lowest there, in that method.", "r²SCAN": -4.25, "PBEsol": -3.89}, {"member": "Σ5 (001) twist boundary", "note": "The host's moves on the faces count from a stored cell, which moves by up to 0.5 Å with no guest.", "r²SCAN": -4.38, "PBEsol": -3.95, "RPBE": -4.44}], "agreement": {"margin": 0.05, "all methods": {"on_each_member's_sign": {"agree": 15, "disagree": 0}, "on_each_pair's_order": {"agree": 94, "disagree": 0, "too_close_to_tell": 11}}, "PBEsol against r²SCAN": {"on_each_member's_sign": {"agree": 15, "disagree": 0}, "on_each_pair's_order": {"agree": 97, "disagree": 0, "too_close_to_tell": 8}, "mean_difference": 0.424, "mean_absolute_difference_as_percent_of_the_mean_size": 9.4, "mean_absolute_difference_in_changes_between_members_as_percent_of_their_mean_size": 10.5}, "RPBE against r²SCAN": {"on_each_member's_sign": {"agree": 14, "disagree": 0}, "on_each_pair's_order": {"agree": 82, "disagree": 0, "too_close_to_tell": 9}, "mean_difference": 0.0329, "mean_absolute_difference_as_percent_of_the_mean_size": 1.5, "mean_absolute_difference_in_changes_between_members_as_percent_of_their_mean_size": 14.3}}}]}